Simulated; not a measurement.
{"series": "Reactions with SiCl2 in the gas: insertion, at a precursor's Cl", "what_changes": "the precursor, which may be a fragment of one or the product of its earlier exchanges, and may never have been made", "about": "These values are gathered from the members' own records, and the series may have further members that aren't given here. A pair of members is compared in the methods that have both. The methods disagree on it if two put it in opposite orders, each by more than any stated margin, and it's otherwise too close to tell if one is within that margin. Signs are counted likewise. A percentage is null where the mean size is within the margin. Agreement between methods doesn't show that they're right.", "quantities": [{"quantity": "the reaction's enthalpy at 298 K, in kJ/mol", "methods_and_checks": ["Single points in def2-TZVPD in PySCF, on ωB97X-D3(BJ) structures (or in a few cases ωB97X-V's) that the learned potential OrbMol-v2 proposed, with harmonic thermal terms. Each is one reaction of free molecules in the gas, which was listed by rule, and the pair may react faster in another way. Against measurements on small molecules, ωB97M-V missed three of our five marks. Its reaction enthalpies are off by 7 kJ/mol on average (8%) in 27 cases with no transition metal, which passed, and by 20 (24%) in 14 with one, which missed. Its 16 rates of abstraction are off threefold on average, which passed. Its 12 other rates are off twentyfold, and their changes between like cases by 106%, which missed. The worst are its only two of transition metals: Ti(NMe2)4 with NH3 is ten million times too slow, for no known reason, and Fe(CO)4 with H2, which changes spin, 20,000 times too fast. Its 20 activation energies are off by 7 kJ/mol (42%), which missed. In that order CCSD(T), which lacks that Ti case, is off by 6%, 16%, elevenfold, eightfold and 21%. Four more cases have no calculated rate. Nearly all the rates are of silanes and germanes, and none is of Mo, W, Ru, Rh or Ir, nor of an exchange between centres, a silylation, an addition to an oxo or a transfer of O."], "members": [{"member": "Al(CH3)2Cl + SiCl2 → Al(SiCl3)(CH3)2", "note": "Its own record has doubts.", "ωB97M-V": -61.9, "PW6B95-D3(BJ)": -73.3, "PBE0-D3(BJ)": -90.8, "r²SCAN-D4": -86.1}, {"member": "AlCl3 + SiCl2 → Al(SiCl3)Cl2", "note": "Its own record has doubts.", "ωB97M-V": -74.7, "PW6B95-D3(BJ)": -87.1, "PBE0-D3(BJ)": -104.4, "r²SCAN-D4": -99.1}, {"member": "BCl3 + SiCl2 → BCl2SiCl3", "note": "Its own record has doubts.", "ωB97M-V": -134.1, "PW6B95-D3(BJ)": -139.6, "PBE0-D3(BJ)": -154.7, "r²SCAN-D4": -156.8}, {"member": "Co(tmeda)Cl2 + SiCl2 → Co(SiCl3)(tmeda)Cl (tmeda is tetramethylethylenediamine, C6H16N2) (Co(tmeda)Cl2 as a quartet) (Co(SiCl3)(tmeda)Cl as a quartet)", "note": "Its own record has doubts.", "ωB97M-V": -125.5, "PW6B95-D3(BJ)": -131.3, "PBE0-D3(BJ)": -147.4, "r²SCAN-D4": -154.3}, {"member": "CoCl2 + SiCl2 → Co(SiCl3)Cl (CoCl2 as a quartet) (Co(SiCl3)Cl as a quartet)", "note": "Its own record has doubts.", "ωB97M-V": -86.9, "PW6B95-D3(BJ)": -95.7, "PBE0-D3(BJ)": -113.7, "r²SCAN-D4": -106.8}, {"member": "CrO2Cl2 + SiCl2 → CrO2(SiCl3)Cl", "note": "Its own record has doubts.", "ωB97M-V": -193.2, "PW6B95-D3(BJ)": -183.4, "PBE0-D3(BJ)": -192.5, "r²SCAN-D4": -172.3}, {"member": "CuCl + SiCl2 → Cu(SiCl3)", "note": "Its own record has doubts.", "ωB97M-V": -171.9, "PW6B95-D3(BJ)": -182.2, "PBE0-D3(BJ)": -195.5, "r²SCAN-D4": -206.6}, {"member": "GeCl4 + SiCl2 → GeCl3SiCl3", "note": "Its own record has doubts.", "ωB97M-V": -176.1, "PW6B95-D3(BJ)": -183.9, "PBE0-D3(BJ)": -199.4, "r²SCAN-D4": -201.0}, {"member": "HfCl4 + SiCl2 → Hf(SiCl3)Cl3", "note": "Its own record has doubts.", "ωB97M-V": -31.3, "PW6B95-D3(BJ)": -42.5, "PBE0-D3(BJ)": -53.1, "r²SCAN-D4": -49.4}, {"member": "InCl3 + SiCl2 → In(SiCl3)Cl2", "note": "Its own record has doubts.", "ωB97M-V": -155.4, "PW6B95-D3(BJ)": -163.3, "PBE0-D3(BJ)": -178.1, "r²SCAN-D4": -179.2}, {"member": "IrCl(CO)3 + SiCl2 → Ir(SiCl3)(CO)3", "note": "Its own record has doubts.", "ωB97M-V": -210.8, "PW6B95-D3(BJ)": -211.2, "PBE0-D3(BJ)": -226.2, "r²SCAN-D4": -224.3}, {"member": "IrCl3 + SiCl2 → Ir(SiCl3)Cl2 (IrCl3 as a triplet) (Ir(SiCl3)Cl2 as a triplet)", "note": "Its own record has doubts.", "ωB97M-V": -314.1, "PW6B95-D3(BJ)": -312.3, "PBE0-D3(BJ)": -324.1, "r²SCAN-D4": -326.0}, {"member": "Mo((CH3)3CN)2Cl2 + SiCl2 → Mo((CH3)3CN)2(SiCl3)Cl", "note": "Its own record has doubts.", "ωB97M-V": -155.8, "PW6B95-D3(BJ)": -158.7, "PBE0-D3(BJ)": -170.9, "r²SCAN-D4": -160.6}, {"member": "MoCl4 + SiCl2 → Mo(SiCl3)Cl3 (MoCl4 as a triplet) (Mo(SiCl3)Cl3 as a triplet)", "note": "Its own record has doubts.", "ωB97M-V": -157.5, "PW6B95-D3(BJ)": -157.7, "PBE0-D3(BJ)": -173.5, "r²SCAN-D4": -168.6}, {"member": "MoCl5 + SiCl2 → Mo(SiCl3)Cl4", "note": "Its own record has doubts.", "ωB97M-V": -187.5, "PW6B95-D3(BJ)": -189.1, "PBE0-D3(BJ)": -197.3, "r²SCAN-D4": -184.0}, {"member": "MoCp2Cl2 + SiCl2 → Mo(SiCl3)Cp2Cl (Cp is cyclopentadienyl, C5H5)", "note": "Its own record has doubts.", "ωB97M-V": -249.5, "PW6B95-D3(BJ)": -255.1, "PBE0-D3(BJ)": -266.9, "r²SCAN-D4": -253.1}, {"member": "MoO2Cl2 + SiCl2 → MoO2(SiCl3)Cl", "note": "Its own record has doubts.", "ωB97M-V": -112.2, "PW6B95-D3(BJ)": -114.8, "PBE0-D3(BJ)": -128.2, "r²SCAN-D4": -120.2}, {"member": "MoOCl3 + SiCl2 → MoO(SiCl3)Cl2", "note": "Its own record has doubts.", "ωB97M-V": -169.5, "PW6B95-D3(BJ)": -170.4, "PBE0-D3(BJ)": -185.1, "r²SCAN-D4": -178.2}, {"member": "MoOCl4 + SiCl2 → MoO(SiCl3)Cl3", "note": "Its own record has doubts.", "ωB97M-V": -198.2, "PW6B95-D3(BJ)": -194.0, "PBE0-D3(BJ)": -205.7, "r²SCAN-D4": -189.0}, {"member": "Nb(CH3)3Cl2 + SiCl2 → Nb(SiCl3)(CH3)3Cl", "note": "Its own record has doubts.", "ωB97M-V": -93.6, "PW6B95-D3(BJ)": -99.0, "PBE0-D3(BJ)": -112.1, "r²SCAN-D4": -101.5}, {"member": "NbCl5 + SiCl2 → Nb(SiCl3)Cl4", "note": "Its own record has doubts.", "ωB97M-V": -135.0, "PW6B95-D3(BJ)": -139.2, "PBE0-D3(BJ)": -149.5, "r²SCAN-D4": -138.4}, {"member": "Ni(tmeda)Cl2 + SiCl2 → Ni(SiCl3)(tmeda)Cl (tmeda is tetramethylethylenediamine, C6H16N2) (Ni(tmeda)Cl2 as a triplet) (Ni(SiCl3)(tmeda)Cl as a triplet)", "note": "Its own record has doubts.", "ωB97M-V": -133.5, "PW6B95-D3(BJ)": -141.6, "PBE0-D3(BJ)": -155.6, "r²SCAN-D4": -163.3}, {"member": "NiCl2 + SiCl2 → Ni(SiCl3)Cl (NiCl2 as a triplet)", "note": "Its own record has doubts.", "ωB97M-V": -124.9, "PW6B95-D3(BJ)": -134.0, "PBE0-D3(BJ)": -138.2, "r²SCAN-D4": -168.0}, {"member": "PtCl2(CO)2 + SiCl2 → Pt(SiCl3)Cl(CO)2", "note": "Its own record has doubts.", "ωB97M-V": -263.8, "PW6B95-D3(BJ)": -259.7, "PBE0-D3(BJ)": -271.5, "r²SCAN-D4": -266.3}, {"member": "ReCl5 + SiCl2 → Re(SiCl3)Cl4 (ReCl5 as a triplet) (Re(SiCl3)Cl4 as a triplet)", "note": "Its own record has doubts.", "ωB97M-V": -182.5, "PW6B95-D3(BJ)": -187.4, "PBE0-D3(BJ)": -195.3, "r²SCAN-D4": -188.9}, {"member": "RhCl(CO)2 + SiCl2 → Rh(SiCl3)(CO)2", "note": "Its own record has doubts.", "ωB97M-V": -218.9, "PW6B95-D3(BJ)": -222.1, "PBE0-D3(BJ)": -229.8, "r²SCAN-D4": -229.8}, {"member": "RhCl(PF3)2 + SiCl2 → Rh(SiCl3)(PF3)2", "note": "Its own record has doubts.", "ωB97M-V": -223.4, "PW6B95-D3(BJ)": -228.8, "PBE0-D3(BJ)": -238.7, "r²SCAN-D4": -235.0}, {"member": "RhCl3 + SiCl2 → Rh(SiCl3)Cl2", "note": "Its own record has doubts.", "ωB97M-V": -314.6, "PW6B95-D3(BJ)": -312.7, "PBE0-D3(BJ)": -325.3, "r²SCAN-D4": -322.0}, {"member": "RuCl2(CO)3 + SiCl2 → Ru(SiCl3)Cl(CO)3", "note": "Its own record has doubts.", "ωB97M-V": -281.2, "PW6B95-D3(BJ)": -281.6, "PBE0-D3(BJ)": -293.0, "r²SCAN-D4": -285.6}, {"member": "RuCl4 + SiCl2 → Ru(SiCl3)Cl3", "note": "Its own record has doubts.", "ωB97M-V": -273.1, "PW6B95-D3(BJ)": -274.4, "PBE0-D3(BJ)": -289.9, "r²SCAN-D4": -286.4}, {"member": "ScCl3 + SiCl2 → Sc(SiCl3)Cl2", "note": "Its own record has doubts.", "ωB97M-V": -78.0, "PW6B95-D3(BJ)": -87.3, "PBE0-D3(BJ)": -98.0, "r²SCAN-D4": -97.3}, {"member": "ScCp2Cl + SiCl2 → Sc(SiCl3)Cp2 (Cp is cyclopentadienyl, C5H5)", "note": "Its own record has doubts. ", "ωB97M-V": -103.2, "PW6B95-D3(BJ)": -116.1, "PBE0-D3(BJ)": -122.6, "r²SCAN-D4": -118.3}, {"member": "SiCl(CH3)3 + SiCl2 → CH3Si(CH3)2SiCl3", "note": "Its own record has doubts.", "ωB97M-V": -119.7, "PW6B95-D3(BJ)": -130.4, "PBE0-D3(BJ)": -148.5, "r²SCAN-D4": -145.7}, {"member": "SiCl4 + SiCl2 → Si2Cl6", "note": "Its own record has doubts.", "ωB97M-V": -129.5, "PW6B95-D3(BJ)": -140.8, "PBE0-D3(BJ)": -158.4, "r²SCAN-D4": -156.9}, {"member": "SiH2Cl2 + SiCl2 → SiH2ClSiCl3", "note": "Its own record has doubts.", "ωB97M-V": -123.4, "PW6B95-D3(BJ)": -133.5, "PBE0-D3(BJ)": -151.3, "r²SCAN-D4": -150.4}, {"member": "SiHCl3 + SiCl2 → SiHCl2SiCl3", "note": "Its own record has doubts.", "ωB97M-V": -121.7, "PW6B95-D3(BJ)": -132.5, "PBE0-D3(BJ)": -150.1, "r²SCAN-D4": -148.5}, {"member": "SnCl2 + SiCl2 → Sn(SiCl3)Cl", "note": "Its own record has doubts.", "ωB97M-V": -97.5, "PW6B95-D3(BJ)": -104.7, "PBE0-D3(BJ)": -120.8, "r²SCAN-D4": -116.1}, {"member": "SnCl4 + SiCl2 → Sn(SiCl3)Cl3", "note": "Its own record has doubts.", "ωB97M-V": -174.0, "PW6B95-D3(BJ)": -182.3, "PBE0-D3(BJ)": -197.8, "r²SCAN-D4": -197.9}, {"member": "Ta(CH3)3Cl2 + SiCl2 → Ta(SiCl3)(CH3)3Cl", "note": "Its own record has doubts.", "ωB97M-V": -77.5, "PW6B95-D3(BJ)": -80.9, "PBE0-D3(BJ)": -96.7, "r²SCAN-D4": -86.1}, {"member": "TaCl5 + SiCl2 → Ta(SiCl3)Cl4", "note": "Its own record has doubts.", "ωB97M-V": -106.9, "PW6B95-D3(BJ)": -116.5, "PBE0-D3(BJ)": -125.1, "r²SCAN-D4": -117.7}, {"member": "Ti(CH3)Cl3 + SiCl2 → Ti(SiCl3)(CH3)Cl2", "ωB97M-V": -53.1, "PW6B95-D3(BJ)": -55.6, "PBE0-D3(BJ)": -69.3, "r²SCAN-D4": -59.2}, {"member": "Ti(N(CH3)2)2Cl2 + SiCl2 → Ti(N(CH3)2)2(SiCl3)Cl", "note": "Its own record has doubts.", "ωB97M-V": -84.5, "PW6B95-D3(BJ)": -90.4, "PBE0-D3(BJ)": -105.0, "r²SCAN-D4": -95.1}, {"member": "TiCl4 + SiCl2 → Ti(SiCl3)Cl3", "note": "Its own record has doubts.", "ωB97M-V": -78.6, "PW6B95-D3(BJ)": -78.0, "PBE0-D3(BJ)": -90.4, "r²SCAN-D4": -78.7}, {"member": "TiCpCl3 + SiCl2 → Ti(SiCl3)CpCl2 (Cp is cyclopentadienyl, C5H5)", "note": "Its own record has doubts.", "ωB97M-V": -118.0, "PW6B95-D3(BJ)": -118.1, "PBE0-D3(BJ)": -130.8, "r²SCAN-D4": -118.2}, {"member": "VCl4 + SiCl2 → V(SiCl3)Cl3", "ωB97M-V": -131.1, "PW6B95-D3(BJ)": -127.0, "PBE0-D3(BJ)": -138.7, "r²SCAN-D4": -125.2}, {"member": "VOCl3 + SiCl2 → VO(SiCl3)Cl2", "note": "Its own record has doubts.", "ωB97M-V": -132.5, "PW6B95-D3(BJ)": -126.2, "PBE0-D3(BJ)": -136.6, "r²SCAN-D4": -120.9}, {"member": "WCl5 + SiCl2 → W(SiCl3)Cl4", "note": "Its own record has doubts.", "ωB97M-V": -152.2, "PW6B95-D3(BJ)": -159.0, "PBE0-D3(BJ)": -167.7, "r²SCAN-D4": -159.3}, {"member": "WO2Cl2 + SiCl2 → WO2(SiCl3)Cl", "note": "Its own record has doubts.", "ωB97M-V": -104.0, "PW6B95-D3(BJ)": -108.2, "PBE0-D3(BJ)": -121.8, "r²SCAN-D4": -116.0}, {"member": "WOCl4 + SiCl2 → WO(SiCl3)Cl3", "note": "Its own record has doubts.", "ωB97M-V": -159.8, "PW6B95-D3(BJ)": -161.1, "PBE0-D3(BJ)": -174.0, "r²SCAN-D4": -163.7}, {"member": "YCl3 + SiCl2 → Y(SiCl3)Cl2", "note": "Its own record has doubts. ", "ωB97M-V": -76.5, "PW6B95-D3(BJ)": -86.4, "PBE0-D3(BJ)": -96.4, "r²SCAN-D4": -94.7}, {"member": "ZnCl2 + SiCl2 → Zn(SiCl3)Cl", "note": "Its own record has doubts.", "ωB97M-V": -135.8, "PW6B95-D3(BJ)": -142.2, "PBE0-D3(BJ)": -156.6, "r²SCAN-D4": -159.0}, {"member": "ZrCl4 + SiCl2 → Zr(SiCl3)Cl3", "note": "Its own record has doubts.", "ωB97M-V": -36.2, "PW6B95-D3(BJ)": -47.2, "PBE0-D3(BJ)": -57.9, "r²SCAN-D4": -53.9}], "agreement": {"margin": 4.0, "all methods": {"on_each_member's_sign": {"agree": 52, "disagree": 0}, "on_each_pair's_order": {"agree": 1186, "disagree": 48, "too_close_to_tell": 92}}, "PW6B95-D3(BJ) against ωB97M-V": {"on_each_member's_sign": {"agree": 52, "disagree": 0}, "on_each_pair's_order": {"agree": 1236, "disagree": 10, "too_close_to_tell": 80}, "mean_difference": -4.73, "mean_absolute_difference_as_percent_of_the_mean_size": 4.1, "mean_absolute_difference_in_changes_between_members_as_percent_of_their_mean_size": 8.0}, "PBE0-D3(BJ) against ωB97M-V": {"on_each_member's_sign": {"agree": 52, "disagree": 0}, "on_each_pair's_order": {"agree": 1229, "disagree": 15, "too_close_to_tell": 82}, "mean_difference": -17.6, "mean_absolute_difference_as_percent_of_the_mean_size": 12.1, "mean_absolute_difference_in_changes_between_members_as_percent_of_their_mean_size": 10.3}, "r²SCAN-D4 against ωB97M-V": {"on_each_member's_sign": {"agree": 52, "disagree": 0}, "on_each_pair's_order": {"agree": 1192, "disagree": 44, "too_close_to_tell": 90}, "mean_difference": -13.0, "mean_absolute_difference_as_percent_of_the_mean_size": 10.2, "mean_absolute_difference_in_changes_between_members_as_percent_of_their_mean_size": 18.4}}}, {"quantity": "the enthalpy of the fastest path's highest saddle over the free reactants at 298 K, in kJ/mol", "methods_and_checks": ["Single points in def2-TZVPD in PySCF, on ωB97X-D3(BJ) structures (or in a few cases ωB97X-V's) that the learned potential OrbMol-v2 proposed, with harmonic thermal terms. Each is one reaction of free molecules in the gas, which was listed by rule, and the pair may react faster in another way. Against measurements on small molecules, ωB97M-V missed three of our five marks. Its reaction enthalpies are off by 7 kJ/mol on average (8%) in 27 cases with no transition metal, which passed, and by 20 (24%) in 14 with one, which missed. Its 16 rates of abstraction are off threefold on average, which passed. Its 12 other rates are off twentyfold, and their changes between like cases by 106%, which missed. The worst are its only two of transition metals: Ti(NMe2)4 with NH3 is ten million times too slow, for no known reason, and Fe(CO)4 with H2, which changes spin, 20,000 times too fast. Its 20 activation energies are off by 7 kJ/mol (42%), which missed. In that order CCSD(T), which lacks that Ti case, is off by 6%, 16%, elevenfold, eightfold and 21%. Four more cases have no calculated rate. Nearly all the rates are of silanes and germanes, and none is of Mo, W, Ru, Rh or Ir, nor of an exchange between centres, a silylation, an addition to an oxo or a transfer of O."], "members": [{"member": "BCl3 + SiCl2 → BCl2SiCl3", "note": "Its own record has doubts.", "ωB97M-V": 5.3, "PW6B95-D3(BJ)": -0.1, "PBE0-D3(BJ)": -9.0, "r²SCAN-D4": -6.9}, {"member": "GeCl4 + SiCl2 → GeCl3SiCl3", "note": "Its own record has doubts.", "ωB97M-V": 38.1, "PW6B95-D3(BJ)": 25.2, "PBE0-D3(BJ)": 15.0, "r²SCAN-D4": 13.3}, {"member": "MoCp2Cl2 + SiCl2 → Mo(SiCl3)Cp2Cl (Cp is cyclopentadienyl, C5H5)", "note": "Its own record has doubts.", "ωB97M-V": 9.0, "PW6B95-D3(BJ)": -10.7, "PBE0-D3(BJ)": -17.4, "r²SCAN-D4": -17.3}, {"member": "MoOCl3 + SiCl2 → MoO(SiCl3)Cl2", "note": "Its own record has doubts.", "ωB97M-V": -123.7, "PW6B95-D3(BJ)": -129.1, "PBE0-D3(BJ)": -140.9, "r²SCAN-D4": -135.7}, {"member": "RuCl2(CO)3 + SiCl2 → Ru(SiCl3)Cl(CO)3", "note": "Its own record has doubts.", "ωB97M-V": -213.8, "PW6B95-D3(BJ)": -214.8, "PBE0-D3(BJ)": -224.8, "r²SCAN-D4": -219.9}, {"member": "SiCl(CH3)3 + SiCl2 → CH3Si(CH3)2SiCl3", "note": "Its own record has doubts.", "ωB97M-V": 53.1, "PW6B95-D3(BJ)": 40.6, "PBE0-D3(BJ)": 29.9, "r²SCAN-D4": 30.6}, {"member": "SiCl4 + SiCl2 → Si2Cl6", "note": "Its own record has doubts.", "ωB97M-V": 57.1, "PW6B95-D3(BJ)": 42.8, "PBE0-D3(BJ)": 32.4, "r²SCAN-D4": 34.8}, {"member": "SiH2Cl2 + SiCl2 → SiH2ClSiCl3", "note": "Its own record has doubts.", "ωB97M-V": 46.2, "PW6B95-D3(BJ)": 30.5, "PBE0-D3(BJ)": 18.1, "r²SCAN-D4": 18.3}, {"member": "SiHCl3 + SiCl2 → SiHCl2SiCl3", "note": "Its own record has doubts.", "ωB97M-V": 52.9, "PW6B95-D3(BJ)": 38.8, "PBE0-D3(BJ)": 28.1, "r²SCAN-D4": 29.2}, {"member": "SnCl4 + SiCl2 → Sn(SiCl3)Cl3", "note": "Its own record has doubts.", "ωB97M-V": 0.9, "PW6B95-D3(BJ)": -11.2, "PBE0-D3(BJ)": -21.1, "r²SCAN-D4": -23.7}, {"member": "Ti(N(CH3)2)2Cl2 + SiCl2 → Ti(N(CH3)2)2(SiCl3)Cl", "note": "Its own record has doubts.", "ωB97M-V": -34.1, "PW6B95-D3(BJ)": -45.7, "PBE0-D3(BJ)": -50.1, "r²SCAN-D4": -46.8}, {"member": "TiCl4 + SiCl2 → Ti(SiCl3)Cl3", "note": "Its own record has doubts.", "ωB97M-V": -9.1, "PW6B95-D3(BJ)": -11.4, "PBE0-D3(BJ)": -13.3, "r²SCAN-D4": -8.8}, {"member": "TiCpCl3 + SiCl2 → Ti(SiCl3)CpCl2 (Cp is cyclopentadienyl, C5H5)", "note": "Its own record has doubts.", "ωB97M-V": -12.7, "PW6B95-D3(BJ)": -21.9, "PBE0-D3(BJ)": -24.5, "r²SCAN-D4": -17.4}, {"member": "VOCl3 + SiCl2 → VO(SiCl3)Cl2", "note": "Its own record has doubts.", "ωB97M-V": 1.0, "PW6B95-D3(BJ)": -6.1, "PBE0-D3(BJ)": -8.7, "r²SCAN-D4": -6.2}], "agreement": {"margin": 4.0, "all methods": {"on_each_member's_sign": {"agree": 10, "disagree": 2, "too_close_to_tell": 2}, "on_each_pair's_order": {"agree": 75, "disagree": 4, "too_close_to_tell": 12}}, "PW6B95-D3(BJ) against ωB97M-V": {"on_each_member's_sign": {"agree": 10, "disagree": 1, "too_close_to_tell": 3}, "on_each_pair's_order": {"agree": 81, "disagree": 1, "too_close_to_tell": 9}, "mean_difference": -10.2, "mean_absolute_difference_as_percent_of_the_mean_size": 21.8, "mean_absolute_difference_in_changes_between_members_as_percent_of_their_mean_size": 8.2}, "PBE0-D3(BJ) against ωB97M-V": {"on_each_member's_sign": {"agree": 10, "disagree": 2, "too_close_to_tell": 2}, "on_each_pair's_order": {"agree": 79, "disagree": 3, "too_close_to_tell": 9}, "mean_difference": -18.3, "mean_absolute_difference_as_percent_of_the_mean_size": 39.0, "mean_absolute_difference_in_changes_between_members_as_percent_of_their_mean_size": 11.3}, "r²SCAN-D4 against ωB97M-V": {"on_each_member's_sign": {"agree": 10, "disagree": 2, "too_close_to_tell": 2}, "on_each_pair's_order": {"agree": 78, "disagree": 4, "too_close_to_tell": 9}, "mean_difference": -16.2, "mean_absolute_difference_as_percent_of_the_mean_size": 34.6, "mean_absolute_difference_in_changes_between_members_as_percent_of_their_mean_size": 14.3}}}]}